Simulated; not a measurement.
{"series": "Adsorption of CF3COOH on monoclinic HfO₂(-111)", "what_changes": "how the surface is ended", "about": "These values are gathered from the members' own records, and the series may have further members that aren't given here. A pair of members is compared in the methods that have both. The methods disagree on it if two put it in opposite orders, each by more than any stated margin, and it's otherwise too close to tell if one is within that margin. Signs are counted likewise. A percentage is null where the mean size is within the margin. Agreement between methods doesn't show that they're right.", "quantities": [{"quantity": "adsorption energy, in eV", "methods_and_checks": ["Plane-wave PAW DFT, with one adsorbate in a periodic slab's cell. A learned potential proposed the poses, r²SCAN+rVV10 relaxed the best, and the other functionals took its lowest structure, which they relaxed again on metals and left as it was elsewhere, so another form may be lower in them. Each value is for the lowest structure found in which the adsorbate stays whole, counted from the clean slab and the free adsorbate, and is negative for binding. A member that reacted in every start, or in effect in its lowest structure, is missing. Reactions weren't searched for and no barrier was calculated, so a member with no remark on a lower product may be only metastable too. Members can also differ in their cell, as each one's coverage shows, and unlike surfaces in their slab's thickness and in how fully they're ended."], "members": [{"member": "bare monoclinic HfO₂(-111)", "note": "0.8 per nm²; O bonded to the surface's Hf at 2.05 Å, hydrogen-bonded, with 1 Hf–O bond of the slab opened; the search also met a lower product of a reaction, at -3.11 eV in r²SCAN+rVV10; its class is unchecked against measurements", "r²SCAN+rVV10": -2.32, "rev-vdW-DF2": -1.88, "RPBE-D3": -1.43, "HSE06-D3": -2.3, "ωB97M-V": -2.29}, {"member": "fluorinated monoclinic HfO₂(-111), with 18.3 F per nm²", "note": "0.8 per nm²; O bonded to the surface's Hf at 2.24 Å, hydrogen-bonded, with 1 Hf–F bond of the slab opened; counted from a metastable form of the clean slab; its class is unchecked against measurements", "r²SCAN+rVV10": -1.24, "rev-vdW-DF2": -0.97, "RPBE-D3": -0.65, "HSE06-D3": -1.17, "ωB97M-V": -1.21}, {"member": "hydroxylated monoclinic HfO₂(-111), with 2.3 terminal OH and 2.3 bridging OH per nm²", "note": "0.8 per nm²; O bonded to the surface's Hf at 2.07 Å, hydrogen-bonded, with 1 Hf–O bond of the slab opened; the search also met a lower product of a reaction, at -2.66 eV in r²SCAN+rVV10; its class is unchecked against measurements", "r²SCAN+rVV10": -1.92, "rev-vdW-DF2": -1.49, "RPBE-D3": -1.01, "HSE06-D3": -1.83, "ωB97M-V": -1.98}], "agreement": {"margin": 0.05, "all methods": {"on_each_member's_sign": {"agree": 3, "disagree": 0}, "on_each_pair's_order": {"agree": 3, "disagree": 0}}, "rev-vdW-DF2 against r²SCAN+rVV10": {"on_each_member's_sign": {"agree": 3, "disagree": 0}, "on_each_pair's_order": {"agree": 3, "disagree": 0}, "mean_difference": 0.38, "mean_absolute_difference_as_percent_of_the_mean_size": 20.8, "mean_absolute_difference_in_changes_between_members_as_percent_of_their_mean_size": 15.7}, "RPBE-D3 against r²SCAN+rVV10": {"on_each_member's_sign": {"agree": 3, "disagree": 0}, "on_each_pair's_order": {"agree": 3, "disagree": 0}, "mean_difference": 0.797, "mean_absolute_difference_as_percent_of_the_mean_size": 43.6, "mean_absolute_difference_in_changes_between_members_as_percent_of_their_mean_size": 29.6}, "HSE06-D3 against r²SCAN+rVV10": {"on_each_member's_sign": {"agree": 3, "disagree": 0}, "on_each_pair's_order": {"agree": 3, "disagree": 0}, "mean_difference": 0.06, "mean_absolute_difference_as_percent_of_the_mean_size": 3.3, "mean_absolute_difference_in_changes_between_members_as_percent_of_their_mean_size": 6.5}, "ωB97M-V against r²SCAN+rVV10": {"on_each_member's_sign": {"agree": 3, "disagree": 0}, "on_each_pair's_order": {"agree": 3, "disagree": 0}, "mean_difference": 0.0, "mean_absolute_difference_as_percent_of_the_mean_size": 2.2, "mean_absolute_difference_in_changes_between_members_as_percent_of_their_mean_size": 8.3}}}]}